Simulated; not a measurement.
{"formula": "CaMg2At6", "space_group": "C2/m", "property": "relaxed structure and formation energy", "method": {"name": "r²SCAN+rVV10", "program": "our DFT code", "known_error": "On layered crystals in our tests, it missed measured formation enthalpies by 0.08 eV per atom and volumes by 1.9% on average."}, "notes": ["The values with spin–orbit coupling rest on a further run, with no atom moved. All the others leave it out. In our tests on six compounds, our DFT code and VASP differed by 0.01 eV per atom on average in the coupling's effect on the formation energy.", "The hull is built from a list of measured and predicted phases of these elements, in the same method. Most of those were relaxed by a learned potential and then loosely by DFT, which in a few left the potential's cell as it was.", "A label such as At1 counts that element's sites, in the structure's order.", "Our list of phases has no other structure of this formula, so none was compared.", "Nearly all the compounds of At from which the hull is built are copies of like elements' compounds, so a missing competing phase is likelier than usual.", "Spin–orbit coupling, left out unless a result names it, is strong in At. In our r²SCAN tests it raised four astatides' formation energies by 0.2 eV per At atom, lowered KAtF₄'s by as much, and narrowed the astatides' gaps by up to 0.9 eV.", "Astatine has no stable isotope, so this crystal is radioactive.", "The gap in r²SCAN+rVV10 is typically 20 to 30% too narrow, by our tests.", "With spin–orbit coupling a gap in r²SCAN+rVV10 is usually too narrow, so it needn't be nearer the real one than the gap without."], "structure": {"cell": {"a": 16.213, "b": 4.356, "c": 10.425, "beta": 105.4}, "sites": [["Ca", "2a", 0, 0, 0], ["Mg", "4i", 0.332, 0, 0.6635], ["At", "4i", 0.0333, 0, 0.3166], ["At", "4i", 0.3031, 0, 0.364], ["At", "4i", 0.3523, 0, 0.9625]], "relaxed_in": "r²SCAN+rVV10", "before_relaxation": {"source": "a guess, made by putting other elements into another crystal's structure, with its cell estimated from like compounds, by learned potentials and a fit to DFT's volumes", "space_group": "C2/m", "cell": {"a": 16.687, "b": 4.347, "c": 11.326, "beta": 111.95}, "sites": [["Ca", "2a", 0, 0, 0], ["Mg", "4i", 0.3328, 0, 0.6694], ["At", "4i", 0.0309, 0, 0.3002], ["At", "4i", 0.3057, 0, 0.3823], ["At", "4i", 0.3476, 0, 0.9467]]}}, "values": {"formation_energy_eV_per_atom": -1.156, "energy_above_hull_meV_per_atom": 10, "band_gap_eV": 2.94, "gap_is_direct": true, "least_direct_gap_eV": 2.94, "density_g_per_cm3": 6.31, "volume_Å3_per_atom": 39.43, "magnetic_order": "none", "formation_energy_with_spin_orbit_eV_per_atom": -1.015, "band_gap_with_spin_orbit_eV": 2.04, "least_direct_gap_with_spin_orbit_eV": 2.04, "dimensions_of_bonding": 2, "is_polar": false, "nearest_neighbours_Å": {"Mg–At": 3.03, "Ca–At": 3.18}, "neighbours": {"Ca": "6 At (4 at 3.18 and 2 at 3.20 Å) [CaAt₆ octahedron, angles 86 to 94°]", "Mg": "6 At (1 at 3.03 and 5 at 3.05 Å) [MgAt₆ octahedron]", "At1": "2 Mg at 3.05 Å and 1 Ca at 3.20 Å", "At2": "3 Mg (1 at 3.03 and 2 at 3.05 Å)", "At3": "1 Mg at 3.05 Å and 2 Ca at 3.18 Å"}, "lowest_mixture_of_other_formulas": [{"formula": "MgAt2", "space_group": "P-3m1", "share_of_atoms": 0.667, "formation_energy_eV_per_atom": -0.958, "structure_is_by_analogy": true}, {"formula": "CaAt2", "space_group": "P-3m1", "share_of_atoms": 0.333, "formation_energy_eV_per_atom": -1.583, "structure_is_by_analogy": true}], "energy_above_that_mixture_meV_per_atom": 10}, "notes_on_the_results": {"notes": ["DFT reaches this structure both by itself and after a learned potential has taken the relaxation's first steps. No distortion of lower symmetry was looked for, except any that an order of spins or orbitals brings, so the crystal may be unstable against one.", "The strongest bonds, judged by their lengths, form layers, and the shortest contact between those is At–At at 4.21 Å.", "The formation energy is relative to fcc Ca, hcp Mg and solid At₂ (a calculated form, as the solid has never been made).", "The relaxed crystal is itself among the listed phases, one built by analogy with a form of CaMg₂I₆.", "No moments survive from a start with parallel spins.", "The band gap is direct, at Γ."]}, "run_times": {"relaxation_and_ground_state": ["The learned potential PET-MAD, first guess at the structure, which DFT may not use (9 atoms): 14 s on 4 vCPUs (AMD EPYC).", "Our DFT code, r²SCAN+rVV10 single point, 3 runs (9 atoms): from 25 s (25 k-points) to 78 s (36 k-points, spin-polarised) on 4 vCPUs (Intel Xeon), summing to 3.0 min.", "Our DFT code, r²SCAN+rVV10 relaxation, 2 runs (9 atoms): 39 s (120 k-points, 2 steps) and 4.5 min (36 k-points, 30 steps) on 16 vCPUs (Intel Xeon).", "Our DFT code, r²SCAN+rVV10 relaxation, 2 runs (9 atoms): 6.0 min (20 k-points, 11 steps) and 9.4 min (25 k-points, 22 steps) on 4 vCPUs (Intel Xeon).", "Our DFT code, r²SCAN+rVV10 single point with band energies (9 atoms, 36 k-points, bands at 65 k-points): 26 s on 16 vCPUs (Intel Xeon).", "Our DFT code, r²SCAN+rVV10 single point with band energies (9 atoms, 36 k-points, bands at 5 k-points): 35 s on 4 vCPUs (Intel Xeon).", "Our DFT code, r²SCAN+rVV10+SOC single point with band energies, 2 runs (9 atoms, 25 k-points): 74 s (bands at 9 k-points) and 12 min (with a search for the band edges over many further k-points) on 16 vCPUs (Intel Xeon).", "Together these used 6.2 vCPU-hours."]}}